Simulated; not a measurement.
{"property": "segregation of a dopant, solute or vacancy to a planar fault", "host": "WSi2", "host_structure": "C11b", "fault": "stacking fault on (1 1 0), with a shift of 1/4[1 -1 1]", "guest": "Sc on a site of W", "series": ["Guests on sites of W at the stacking fault on (1 1 0), with a shift of 1/4[1 -1 1] in C11b WSi2"], "definition": "A segregation energy is that of the cell with the guest at a site, less that with it at the reference, 12.5 Å from the fault's middle. A negative one means that the fault binds the guest.", "method": "r²SCAN, with plane waves and PAW, in a fixed periodic cell of 132 sites, in which the faults lie 25 Å apart and the guest 9.0 Å from its images. The learned potential PET-MAD, which knows no charge, relaxed 15 starts, with the guest or its neighbours pushed off each site. r²SCAN relaxed every atom, from each ideal site, keeping each start's symmetry. The plane waves faded out smoothly about a cutoff of 330 eV, with Gaussian smearing of 0.2 eV, and energies are taken to zero width. It was relaxed on 3×3×1 k-points, and its energy is on 8×8×2. The DFT code's search for lower electronic states ran on each final structure, on the coarser mesh, and included magnetic ones. PBEsol and RPBE repeated the main sites as single points on r²SCAN's structures, at 330 and 330 eV. The structures were scaled by 0.999 for PBEsol and 1.011 for RPBE, which brings the pure host to that functional's own volume. There is no spin–orbit coupling, and no vibration or temperature. Neighbours are listed out to 3.15 Å, or to 1.22 times the nearest one's distance if that is more.", "known_errors": "These segregation energies haven't been checked against measurements. Wider or longer cells, or denser k-meshes, moved the energies of ten substitutional solutes in nonmagnetic elemental metals by 0.005 eV (5%) on average, and at most by 0.02. Larger cells weren't tried in compounds. A search with three times the starts and no symmetry changed one of 13 cases drawn at random, none of them an interstitial, by over 0.01 eV. That was Ni in TiN, by 0.06, which can leave its site in several directions. A metal's expansion is an estimate, corrected by the finer mesh's stress and a guessed stiffness, and can differ by 0.05 Å from its relaxed structure's.", "segregation_energy_on_the_site_nearest_the_fault's_middle_eV": {"r2SCAN": -0.524, "PBEsol": -0.447, "RPBE": -0.431}, "agreement": "The methods agree on the sign. They span 0.093, or 20% of their mean size.", "sites": [{"height_ang": -1.12, "segregation_energy_eV": {"r2SCAN": -0.524, "PBEsol": -0.447, "RPBE": -0.431}, "r2SCAN": {"without_the_guest": {"neighbours_ang": "4 Si at 2.591, 2 Si at 2.602, 2 Si at 2.608, 2 Si at 2.636", "bader_charge_e": 0.06}, "neighbours_ang": "2 Si at 2.577, 4 Si at 2.596, 2 Si at 2.635, 2 Si at 2.697, 2 W at 3.135", "move_off_the_site_ang": 0.04, "bader_charge_e": 1.28, "segregation_on_the_coarser_mesh_eV": -0.618}}, {"height_ang": -3.37, "segregation_energy_eV": {"r2SCAN": -0.347, "PBEsol": -0.323, "RPBE": -0.316}, "r2SCAN": {"without_the_guest": {"neighbours_ang": "8 Si at 2.611, 2 Si at 2.616", "bader_charge_e": 0.1}, "neighbours_ang": "2 Si at 2.603, 2 Si at 2.618, 2 Si at 2.628, 2 Si at 2.639, 2 Si at 2.670", "move_off_the_site_ang": 0.03, "bader_charge_e": 1.28, "segregation_on_the_coarser_mesh_eV": -0.388}}, {"height_ang": -5.64, "segregation_energy_eV": {"r2SCAN": -0.047}, "r2SCAN": {"without_the_guest": {"neighbours_ang": "2 Si at 2.604, 4 Si at 2.609, 4 Si at 2.617", "bader_charge_e": 0.08}, "neighbours_ang": "2 Si at 2.604, 2 Si at 2.630, 6 Si at 2.642", "move_off_the_site_ang": 0.0, "bader_charge_e": 1.29, "segregation_on_the_coarser_mesh_eV": -0.075}}, {"height_ang": -10.19, "segregation_energy_eV": {"r2SCAN": 0.006}, "r2SCAN": {"without_the_guest": {"neighbours_ang": "8 Si at 2.611, 2 Si at 2.613", "bader_charge_e": 0.08}, "neighbours_ang": "2 Si at 2.605, 8 Si at 2.642", "move_off_the_site_ang": 0.0, "bader_charge_e": 1.29, "segregation_on_the_coarser_mesh_eV": 0.003}}, {"height_ang": 12.46, "role": "the reference", "stands_at_eV": 0.0, "r2SCAN": {"without_the_guest": {"neighbours_ang": "10 Si at 2.611", "bader_charge_e": 0.08}, "neighbours_ang": "2 Si at 2.605, 8 Si at 2.642", "move_off_the_site_ang": 0.0, "bader_charge_e": 1.29}}], "relaxation_volume_at_the_reference_from_the_cell's_pressure_r2SCAN_ang3": 6.0, "clean_fault_r2SCAN": {"energy_mJ_per_m2": 518, "expansion_along_the_normal_ang": -0.06, "volume_for_each_site_ang3": 13.38}, "perfect_crystal_r2SCAN": {"space_group": "I4/mmm (139)", "unstrained_cell_to_which_the_indices_refer": {"a_ang": 3.211, "b_ang": 3.211, "c_ang": 7.804, "alpha": 90.0, "beta": 90.0, "gamma": 90.0}, "bulk_modulus_at_fixed_shape_and_sites_GPa": 237}, "structures_r2SCAN": {"about": "The atoms are those nearest the guest, in Å from it, with z along the fault's normal.", "cell_ang": [[9.029, 0.0, 0.0], [4.46, 7.85, 0.0], [-2.257, 0.0, 24.918]], "at_a_height_of_-1.12_ang": ["Sc 0.000 0.000 0.000", "Si -0.032 1.364 2.186", "Si 0.035 -1.365 2.186", "Si -2.218 -1.344 -0.038", "Si 2.219 1.343 -0.037", "Si 0.011 2.597 -0.032", "Si -0.009 -2.597 -0.031", "Si -1.129 -0.657 -2.289", "Si 1.130 0.655 -2.290", "Si -2.329 1.360 -0.039", "Si 2.329 -1.360 -0.039", "W -2.254 0.000 2.178", "W 2.256 0.000 2.179", "W -1.147 1.950 -2.291", "W 1.148 -1.951 -2.292", "Si -2.259 -2.605 2.190", "Si 2.261 2.605 2.191", "Si -2.265 2.619 2.198", "Si 2.267 -2.620 2.198", "Si 1.118 3.272 -2.303", "Si -1.117 -3.273 -2.303", "Si -3.407 0.646 -2.304", "Si 3.408 -0.648 -2.304", "W 2.231 3.925 -0.043", "W 4.515 0.000 -0.039", "W -3.384 -1.976 -2.320", "W 3.385 1.974 -2.320", "W 0.001 0.000 -4.578", "Si -1.150 0.653 4.442", "Si 1.152 -0.653 4.442"], "at_the_reference": ["Sc 0.000 0.000 0.000", "Si -2.251 -1.310 0.000", "Si 2.252 1.310 0.000", "Si -0.032 2.641 0.000", "Si -2.280 1.332 0.000", "Si 2.280 -1.332 0.000", "Si 0.032 -2.641 0.000", "Si -1.121 -0.652 2.302", "Si 1.121 0.652 -2.302", "Si -1.121 -0.652 -2.303", "Si 1.121 0.652 2.303", "W -1.144 1.965 2.284", "W -1.144 1.965 -2.284", "W 1.144 -1.965 2.284", "W 1.144 -1.965 -2.284", "Si 1.117 3.278 2.277", "Si -1.117 -3.278 -2.277", "Si -3.402 0.648 2.276", "Si -3.402 0.648 -2.276", "Si 1.118 3.278 -2.276", "Si -1.118 -3.278 2.276", "Si 3.402 -0.648 2.276", "Si 3.402 -0.648 -2.276", "W 2.230 3.925 0.000", "W 4.514 0.000 0.000", "W -3.377 -1.965 2.291", "W -3.377 -1.965 -2.290", "W 3.377 1.965 2.290", "W 3.377 1.965 -2.291", "W -2.284 3.925 0.000"]}, "run_times": ["r²SCAN relaxation of the perfect crystal, in the DFT code (3 atoms): 45 s on 8 vCPUs (AMD EPYC).", "a search of a boundary's structures on the learned potential PET-MAD (33 atoms): 40 s on 16 vCPUs (Intel Xeon).", "r²SCAN relaxation of a fault, with single points of it and of the perfect crystal, in the DFT code (33 atoms): 418 s on 16 vCPUs (AMD EPYC).", "a search of a guest's sites and forms on the learned potential PET-MAD (132 atoms): 42 s on 16 vCPUs (AMD EPYC).", "r²SCAN runs of the wide cell without a guest, in the DFT code, 2 runs (132 atoms): 252 to 1,346 s each on 16 vCPUs (AMD EPYC, Intel Xeon).", "r²SCAN relaxation and single point of a guest at one site, in the DFT code, 5 runs (132 atoms): 446 to 3,552 s each on 16 vCPUs (AMD EPYC, Intel Xeon).", "PBEsol search for the perfect crystal's volume, in the DFT code (3 atoms): 11 s on 8 vCPUs (AMD EPYC).", "PBEsol single points on r²SCAN's structures, in the DFT code, 3 runs (132 atoms): 174 to 444 s each on 16 vCPUs (AMD EPYC, Intel Xeon, Intel Xeon 6975P-C).", "RPBE search for the perfect crystal's volume, in the DFT code (3 atoms): 21 s on 8 vCPUs (AMD EPYC).", "RPBE single points on r²SCAN's structures, in the DFT code, 3 runs (132 atoms): 456 to 2,105 s each on 16 vCPUs (Intel Xeon, Intel Xeon 6975P-C)."]}